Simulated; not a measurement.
{"formula": "Ba2Zn3Ga5", "space_group": "Ibam", "property": "Bader charges", "method": {"name": "r²SCAN, with Bader's analysis of the density", "program": "our DFT code", "known_error": "In our tests on over 100 crystals, our DFT code's and VASP's mean charges of an element differed by 0.01 e in the median, and by about 0.3 e at most, in perchlorates, where our DFT code's match a calculation with all the electrons."}, "notes": ["Sites are numbered by element in the order of the structure's list, and are given only where an element's atoms differ by 0.05 e or more.", "A Bader charge is not an oxidation state: in a salt it's usually smaller, and in an alloy it also counts how the atoms share the space.", "Our own script averages the atoms' charges, and gives any maximum of the density on a bond between two like atoms of a non-metal or metalloid to those atoms.", "Electrons between the atoms, as in an electride, count as an atom's unless the density has a maximum there."], "structure": {"cell": {"a": 10.937, "b": 12.683, "c": 6.34}, "sites": [["Ba", "8j", 0.2506, 0.1255, 0], ["Zn", "4a", 0, 0, 0.25], ["Zn", "8j", 0.1273, 0.3757, 0], ["Ga", "4b", 0.5, 0, 0.25], ["Ga", "8g", 0, 0.2483, 0.25], ["Ga", "8j", 0.1297, 0.8753, 0]], "relaxed_in": "r²SCAN", "starting_structure": "a guess, made by putting other elements into a known structure and scaling its cell"}, "values": {"mean_charges_e": {"Ba": 1.2, "Zn": -0.22, "Ga": -0.35}, "charges_of_unlike_sites_e": {"Zn1": -0.11, "Zn2": -0.28, "Ga1": -0.29, "Ga2": -0.27, "Ga3": -0.46}, "mean_basin_volumes_Å3": {"Ba": 26.0, "Zn": 19.4, "Ga": 21.9}}, "ground_state": {"method": "r²SCAN", "program": "our DFT code", "energy_above_hull_meV_per_atom": 20, "magnetic_order": "none"}, "run_times": {"this_property": ["Our DFT code, r²SCAN single point with Bader charges (20 atoms, 256 k-points): 42 s on 16 vCPUs (Intel Xeon)."]}}